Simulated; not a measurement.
{"material": "F-43m BN(111)B on R-3c CaCO₃(0001)", "family": "junctions of semiconductors and insulators", "design": {"substrate": "CaCO3", "film": "BN F-43m", "fit": 1}, "method": "One abrupt interface between two stoichiometric slabs in vacuum, at 0 K, with the film strained to the substrate. Indices are on the axes of each space group's standard setting. Each crystal was relaxed beforehand in r²SCAN+rVV10 in VASP. The learned potential PET-MAD ranked its faces and endings, and with D3 chose the arrangement, and but for magnetic metals and some other magnets set the film's thinning and inner displacements and each slab's far face, which DFT holds as they are. r²SCAN+rVV10 in our DFT code (PAW, 480 eV, dipole correction) relaxed up to 6 Å on each side of the interface, and the same atoms of each slab alone, for up to three pairs of endings. The values are those of the pair whose joined cell has the lowest energy in that DFT, once their unlike far faces are allowed for. The joined cells have the same atoms, and what one far face costs more than another is taken from single points of the same method, on slabs as wide as one repeat of the ending, which have those far faces, as the potential relaxed them, under the same top. Band edges are those of the unstrained bulk crystals in HSE06, plus any spin–orbit shift, lined up by the atoms' potentials in each slab's middle, and followed to the interface along any field there.", "check_against_measurements": {"summary": "The valence offsets were compared with published measurements on 103 pairs, whatever face was measured, and the conduction offsets on 40, many of them derived from measured gaps. They were 0.91 and 0.93 eV off (root mean square). Half of the valence offsets were within 0.38 eV, but 19 missed by over 1 eV, and the worst by 3.9 eV. Sorted afterwards, those with a face that is said to be made neutral by a partly filled plane, or with a warning of a field, did no better than predicting no change, and those with a gap of over 6 eV were about 1.2 eV off. The work and the dipole are unchecked. About a fifth of the library was added after this comparison: most of its magnets, ordered alloys and semimetals, every crystal of over 24 atoms, and those with Pr, Nd or a noble gas.", "properties": {"valence offset": {"bar": "missed, with a mean error in a change of 0.92 eV, against a bar of 0.35 and 1.76 for predicting no change", "least_change_taken_as_resolved": "0.95 eV"}, "conduction offset": {"bar": "missed, with a mean error in a change of 0.70 eV, against a bar of 0.35 and 1.42 for predicting no change", "least_change_taken_as_resolved": "0.95 eV"}}}, "known_limit": "Our DFT code often warns that a k-mesh, which is shifted off Γ, lacks the crystal's symmetry. For 107 bulk crystals with that warning, the HSE06 gaps were within 0.1 eV of VASP's. Its effect on the slabs is untested.", "warnings": ["Nothing tests how far the two crystals would react in time, or whether this interface could be grown. Other faces, endings or oxygen contents can give very different values."], "caution": "Some of these results are doubtful; see the notes after them.", "substrate": {"formula": "CaCO3", "space_group": "R-3c", "lattice_lengths_A": [5.006, 5.006, 16.782], "face": "(0001)", "cells_in_the_ending": 2, "outer_planes_before_relaxing": "CO₃, Ca₂ at 1.4 Å, C₂O₆ at 2.8 Å", "on_the_relaxed_bare_face": "each element's outermost atom lies at a depth of 0.0 Å for O, 0.1 Å for C and 1.0 Å for Ca", "hse06_gap_eV": 7.13, "r2scan_rvv10_gap_without_spin_orbit_coupling_eV": 5.76, "spin_orbit_coupling_included": false, "bare_ionisation_energy_eV": 7.47, "bare_electron_affinity_eV": 0.34}, "film": {"formula": "BN", "space_group": "F-43m", "lattice_lengths_A": [3.611, 3.611, 3.611], "face": "(111)B", "cells_in_the_ending": 4, "outer_planes_before_relaxing": "N₃, B₄ at 0.5 Å, N₄ at 2.1 Å, B₄ at 2.6 Å", "on_the_relaxed_bare_face": "each element's outermost atom lies at a depth of 0.0 Å for N and 0.5 Å for B", "note": "The lattice lengths are the unstrained crystal's, and the bare levels the strained film's.", "hse06_gap_eV": 5.79, "r2scan_rvv10_gap_without_spin_orbit_coupling_eV": 4.96, "spin_orbit_coupling_included": false, "bare_ionisation_energy_eV": 8.99, "bare_electron_affinity_eV": 3.19}, "fit": "8 cells of BN(111)B on 2 of CaCO₃(0001), with [10-1] along [11-20], in 43.4 Å² and 214 atoms; the film is strained by −1.9% and −1.9% in the plane and +0.3% along its normal", "values": {"valence_offset_eV": 1.32, "conduction_offset_eV": -0.02, "work_of_separation_J_per_m2": 1.87, "shortest_distance_across_A": 1.49, "interface_dipole_eV": 2.84, "alignment": "between types I and II, as the two conduction edges are nearly level"}, "standard_errors": {"valence_offset_eV": 0.16, "conduction_offset_eV": 0.16, "interface_dipole_eV": 0.16}, "definitions": {"valence_offset_eV": "The film's valence edge less the substrate's.", "conduction_offset_eV": "The film's conduction edge less the substrate's.", "work_of_separation_J_per_m2": "The energy to part the interface into two relaxed slabs, with the film still strained.", "shortest_distance_across_A": "The shortest distance between an atom of the substrate and one of the film.", "interface_dipole_eV": "How far joining raises the film's levels against the substrate's, from where a common vacuum level puts them.", "standard_errors": "Rough allowances for tied endings, a field in a slab, charge in r²SCAN's bands or a semimetal's gap on the k-mesh. They aren't statistical, and leave out the method's own error."}, "search": ["the learned potential PET-MAD, with D3's dispersion, relaxed 64 placings of 4 pairs of endings, and has a work of separation of 1.34 J/m² for this one", "CaCO₃(0001) is made neutral by a partly filled outer plane, and ends, before relaxing and in 2 cells of its face, in CO₃, Ca₂ at 1.4 Å, C₂O₆ at 2.8 Å", "BN(111)B is made neutral by a partly filled outer plane, and ends, before relaxing and in 4 cells of its face, in N₃, B₄ at 0.5 Å, N₄ at 2.1 Å, B₄ at 2.6 Å"], "other_endings": ["in the same DFT with CaCO₃ ending in Ca, C₂O₆ at 1.4 Å, Ca₂ at 2.8 Å and BN ending in B, N₄ at 1.6 Å, B₄ at 2.1 Å, which ranks 0.13 J/m² behind: valence offset +4.02 eV, conduction offset +2.68 eV, dipole +3.91 eV and work of separation 1.67 J/m², with a bare ionisation energy of 6.75 eV for CaCO₃, a bare ionisation energy of 6.64 eV for BN and B–O nearest across (its joined cell's furthest atom, of B, moved 1.63 Å; less sure, for a field in a slab, states deep in a bare slab's gap, a rearranged joined cell and a rearranged bare slab)", "in the same DFT with BN ending in B, N₄ at 1.6 Å, B₄ at 2.1 Å, which ranks 0.47 J/m² behind: valence offset +0.92 eV, conduction offset −0.42 eV, dipole +0.09 eV and work of separation 1.31 J/m², with a bare ionisation energy of 6.64 eV for BN and B–O nearest across (its joined cell's furthest atom, of O, moved 2.96 Å; less sure, for a field in a slab, states deep in a bare slab's gap, a rearranged joined cell, a rearranged bare slab and the start of a reaction or of mixing)"], "bonding": "shortest distance across 1.49 Å (B–O, the film's atom first); contacts within 1.17 times their covalent radii and 0.7 Å of both atoms' shortest: B–O 6.9 per nm² at 1.49–1.54 Å, N–Ca 11.5 per nm² at 2.40–2.69 Å, B–Ca 4.6 per nm² at 2.60–2.85 Å", "structure": {"cell_A": [[-2.503, 4.336, 0.0], [-7.51, -4.336, 0.0], [0.0, 0.0, 51.84]], "symbols": "C O O O Ca Ca C O O O C O O O Ca Ca C O O O C O O O Ca Ca C O O O C O O O Ca Ca C O O O C O O O Ca Ca C O O O C O O O Ca Ca C O O O C O O O Ca Ca O O C O N B B B B N N N N B B B B N N N N B B B B N N N N B B B B N N N N B B B B N N N N B B B B N N N N B B B B N N N N B B B B N N N N B B B B N N N N B B B B N N N N B B B B N N N N B B B B N N N N B B B B N N N N B B B B N N N N B B B B N N N N B B B B N N N N B B B B N N N N B B B B N N N", "substrate_atoms": 70, "positions_from_the_learned_potential_A": [[-7.49, 1.23, 6.61], [-6.3, 1.67, 6.51], [-7.72, -0.04, 6.62], [-5.99, -2.31, 6.79], [-5.35, -0.2, 7.57], [-7.19, -4.1, 7.82], [-7.57, -1.45, 9.29], [-1.8, -0.31, 8.77], [-8.85, -1.48, 9.1], [-4.45, 1.79, 8.95], [-2.51, -1.39, 8.93], [-6.94, -0.34, 9.3], [-3.78, -1.27, 9.11], [-6.94, -2.56, 9.45], [-2.57, 1.36, 10.42], [-4.93, -2.81, 10.57], [-5.01, -0.0, 11.93], [-3.15, 3.22, 11.93], [-3.72, -0.0, 11.93], [-8.16, -3.22, 11.93], [-10.01, -0.0, 11.93], [-5.65, -1.12, 11.93], [-8.72, -0.0, 11.93], [-5.65, 1.12, 11.93], [-5.01, 2.89, 13.33], [-7.51, -1.45, 13.33], [-7.51, 1.45, 14.73], [-1.86, 2.56, 14.73], [-6.3, -2.89, 14.73], [-1.86, 0.33, 14.73], [-2.5, 1.45, 14.73], [-4.36, -1.77, 14.73], [-3.79, 1.45, 14.73], [-6.86, 0.33, 14.73], [-10.01, -0.0, 16.13], [-5.01, -0.0, 16.13], [-5.01, 2.89, 17.52], [-8.16, -2.56, 17.52], [-3.72, 2.89, 17.52], [-8.16, -0.33, 17.52], [-7.51, -1.45, 17.52], [-5.65, 1.77, 17.52], [-6.22, -1.45, 17.52], [-3.15, -0.33, 17.52], [-2.5, 1.45, 18.92], [-7.51, 1.45, 18.92], [-4.93, -0.01, 20.32], [-6.98, -3.21, 20.13], [-6.2, -0.07, 20.27], [-9.35, -1.08, 20.35], [-0.05, -0.0, 20.3], [-4.32, 1.12, 20.42], [-1.34, -0.03, 20.44], [-4.24, -1.08, 20.22], [-7.43, -1.5, 21.71], [-5.02, 2.84, 21.82], [-2.4, 1.27, 23.4], [-8.16, 0.6, 22.55], [-1.12, 1.33, 23.34], [-5.23, -1.56, 22.77], [-7.36, 1.51, 22.87], [-3.0, 0.14, 23.54], [-6.16, 1.26, 23.27], [-3.1, 2.35, 23.34], [-2.53, 4.06, 24.81], [-4.97, -0.16, 24.65], [-7.69, -0.69, 24.68], [-6.37, -2.52, 24.79], [-7.2, -1.68, 25.04], [-7.61, -2.06, 26.97], [-3.86, 3.05, 45.33], [-4.92, 2.44, 44.26], [-1.35, -0.06, 44.26], [-3.86, 0.16, 44.01], [-2.79, 2.44, 44.26], [-2.62, 0.88, 43.87], [-3.86, -1.27, 43.87], [-3.86, 3.05, 43.34], [-5.1, 0.88, 43.87], [-3.86, -1.28, 42.1], [-2.61, 0.89, 42.1], [-5.11, 0.89, 42.1], [-3.86, 3.05, 41.94], [-3.86, 1.59, 41.54], [-2.59, 3.79, 41.54], [-2.63, -0.55, 41.54], [-1.36, 1.61, 41.63], [-2.61, 3.78, 39.98], [-3.86, 1.61, 39.98], [-1.35, 1.61, 39.98], [-2.61, -0.56, 39.98], [-5.11, 2.33, 39.46], [-1.35, 0.16, 39.46], [-3.86, 0.16, 39.46], [-2.61, 2.33, 39.46], [-1.35, 0.16, 37.89], [-5.11, 2.33, 37.89], [-2.61, 2.33, 37.89], [-3.86, 0.16, 37.89], [-3.86, -1.28, 37.37], [-2.61, 0.88, 37.37], [-5.11, 0.88, 37.37], [-3.86, 3.05, 37.37], [-2.61, 0.88, 35.8], [-3.86, -1.28, 35.8], [-3.86, 3.05, 35.8], [-5.11, 0.88, 35.8], [-2.61, 3.78, 35.28], [-3.86, 1.61, 35.28], [-1.35, 1.61, 35.28], [-2.61, -0.56, 35.28], [-3.86, 1.61, 33.71], [-5.11, -0.56, 33.71], [-2.61, -0.56, 33.71], [-6.36, 1.61, 33.71], [-1.35, 0.16, 33.19], [-5.11, 2.33, 33.19], [-2.61, 2.33, 33.19], [-3.86, 0.16, 33.19], [-5.11, 2.33, 31.62], [-1.35, 0.16, 31.62], [-3.86, 0.16, 31.62], [-2.61, 2.33, 31.62], [-2.61, 0.88, 31.09], [-3.86, -1.28, 31.09], [-3.86, 3.05, 31.09], [-5.11, 0.88, 31.09], [-3.88, -1.28, 29.54], [-2.63, 0.89, 29.53], [-5.14, 0.87, 29.54], [-3.84, 3.06, 29.54], [-3.91, 1.63, 28.99], [-5.11, -0.57, 29.04], [-2.62, -0.61, 29.01], [-6.38, 1.61, 29.0], [-2.63, 3.75, 27.46], [-3.64, 1.48, 27.49], [-6.66, 1.44, 27.5], [-2.61, -0.31, 27.5], [-1.37, 0.1, 26.9], [-3.89, 0.15, 26.95], [-2.66, 2.33, 26.91], [-6.36, -1.28, 45.33], [-7.42, -1.89, 44.26], [-6.36, -0.06, 44.26], [-8.87, 0.16, 44.01], [-5.3, -1.9, 44.26], [-7.62, 0.88, 43.87], [-8.87, -1.27, 43.87], [-6.36, -1.28, 43.34], [-7.6, -3.46, 43.87], [-8.86, -1.28, 42.1], [-7.61, 0.89, 42.1], [-7.61, -3.45, 42.1], [-6.36, -1.28, 41.94], [-6.36, -2.75, 41.54], [-5.09, -0.55, 41.54], [-7.63, -0.55, 41.54], [-6.36, 1.61, 41.63], [-5.11, -0.56, 39.98], [-6.36, -2.73, 39.98], [-6.36, 1.61, 39.98], [-7.61, -0.56, 39.98], [-7.61, -2.01, 39.46], [-6.36, 0.16, 39.46], [-8.86, 0.16, 39.46], [-5.11, -2.01, 39.46], [-6.36, 0.16, 37.89], [-7.61, -2.01, 37.89], [-5.11, -2.01, 37.89], [-8.86, 0.16, 37.89], [-8.86, -1.28, 37.37], [-7.61, 0.88, 37.37], [-7.61, -3.45, 37.37], [-6.36, -1.28, 37.37], [-7.61, 0.88, 35.8], [-8.86, -1.28, 35.8], [-6.36, -1.28, 35.8], [-7.61, -3.45, 35.8], [-5.11, -0.56, 35.28], [-6.36, -2.73, 35.28], [-6.36, 1.61, 35.28], [-7.61, -0.56, 35.28], [-6.36, -2.73, 33.71], [-2.61, 3.78, 33.71], [-7.61, -0.56, 33.71], [-1.35, 1.61, 33.71], [-6.36, 0.16, 33.19], [-7.61, -2.01, 33.19], [-5.11, -2.01, 33.19], [-8.86, 0.16, 33.19], [-7.61, -2.01, 31.62], [-6.36, 0.16, 31.62], [-8.86, 0.16, 31.62], [-5.11, -2.01, 31.62], [-7.61, 0.88, 31.09], [-8.86, -1.28, 31.09], [-6.36, -1.28, 31.09], [-7.61, -3.45, 31.09], [-8.87, -1.3, 29.52], [-7.65, 0.84, 29.55], [-7.65, -3.48, 29.54], [-6.36, -1.29, 29.54], [-6.4, -2.75, 29.04], [-2.62, 3.75, 29.05], [-7.61, -0.59, 29.0], [-1.38, 1.59, 29.0], [-5.14, -0.57, 27.48], [-6.38, -2.78, 27.42], [-1.42, 1.57, 27.35], [-7.67, -0.5, 27.42], [-6.37, 0.13, 26.94], [-8.9, 0.14, 26.98], [-5.13, -1.99, 26.99]], "relaxed_positions_A": [[-7.49, 1.23, 6.61], [-6.3, 1.67, 6.51], [-7.72, -0.04, 6.62], [-5.99, -2.31, 6.79], [-5.35, -0.2, 7.57], [-7.19, -4.1, 7.82], [-7.57, -1.45, 9.29], [-1.8, -0.31, 8.77], [-8.85, -1.48, 9.1], [-4.45, 1.79, 8.95], [-2.51, -1.39, 8.93], [-6.94, -0.34, 9.3], [-3.78, -1.27, 9.11], [-6.94, -2.56, 9.45], [-2.57, 1.36, 10.42], [-4.93, -2.81, 10.57], [-5.01, 0.0, 11.93], [-3.15, 3.22, 11.93], [-3.72, 0.0, 11.93], [-8.16, -3.22, 11.93], [-10.01, 0.0, 11.93], [-5.65, -1.12, 11.93], [-8.72, 0.0, 11.93], [-5.65, 1.12, 11.93], [-5.01, 2.89, 13.33], [-7.51, -1.45, 13.33], [-7.51, 1.45, 14.73], [-1.86, 2.56, 14.73], [-6.3, -2.89, 14.73], [-1.86, 0.33, 14.73], [-2.5, 1.45, 14.73], [-4.36, -1.77, 14.73], [-3.79, 1.45, 14.73], [-6.86, 0.33, 14.73], [-10.01, 0.0, 16.13], [-5.01, 0.0, 16.13], [-5.01, 2.89, 17.52], [-8.16, -2.56, 17.52], [-3.72, 2.89, 17.52], [-8.16, -0.33, 17.52], [-7.51, -1.45, 17.52], [-5.65, 1.77, 17.52], [-6.22, -1.45, 17.52], [-3.15, -0.33, 17.52], [-2.5, 1.45, 18.92], [-7.51, 1.45, 18.92], [-4.87, -0.07, 20.39], [-7.11, -3.15, 20.02], [-6.13, -0.02, 20.22], [-9.3, -1.02, 20.25], [-0.07, 0.01, 20.18], [-4.18, 1.01, 20.58], [-1.34, -0.16, 20.25], [-4.26, -1.21, 20.37], [-7.43, -1.41, 21.58], [-4.92, 2.84, 21.81], [-2.48, 1.13, 23.35], [-8.14, 0.85, 22.29], [-1.38, 1.4, 22.79], [-5.45, -1.39, 23.03], [-7.46, 1.74, 22.88], [-2.7, -0.07, 23.79], [-6.25, 1.52, 23.29], [-3.41, 2.02, 23.55], [-3.02, 3.82, 24.94], [-4.98, 0.15, 24.71], [-8.05, -0.77, 24.44], [-6.96, -2.8, 24.65], [-7.51, -1.79, 24.59], [-7.75, -1.83, 27.01], [-3.98, 3.23, 45.38], [-5.05, 2.62, 44.3], [-1.48, 0.12, 44.31], [-3.98, 0.34, 44.06], [-2.92, 2.61, 44.31], [-2.74, 1.05, 43.92], [-3.98, -1.1, 43.92], [-3.98, 3.23, 43.39], [-5.22, 1.05, 43.92], [-3.98, -1.11, 42.15], [-2.73, 1.06, 42.15], [-5.23, 1.06, 42.15], [-3.98, 3.23, 41.99], [-3.98, 1.76, 41.59], [-2.71, 3.96, 41.59], [-2.75, -0.37, 41.59], [-1.48, 1.78, 41.67], [-2.73, 3.95, 40.03], [-3.98, 1.78, 40.03], [-1.48, 1.78, 40.03], [-2.73, -0.39, 40.03], [-5.23, 2.5, 39.51], [-1.48, 0.34, 39.51], [-3.98, 0.34, 39.51], [-2.73, 2.5, 39.51], [-1.48, 0.34, 37.94], [-5.23, 2.5, 37.94], [-2.73, 2.5, 37.94], [-3.98, 0.34, 37.94], [-3.98, -1.11, 37.42], [-2.73, 1.06, 37.42], [-5.23, 1.06, 37.42], [-3.98, 3.23, 37.42], [-2.73, 1.06, 35.85], [-3.98, -1.11, 35.85], [-3.98, 3.23, 35.85], [-5.23, 1.06, 35.85], [-2.73, 3.95, 35.32], [-3.98, 1.78, 35.32], [-1.48, 1.78, 35.32], [-2.73, -0.39, 35.32], [-3.98, 1.78, 33.76], [-5.23, -0.39, 33.76], [-2.73, -0.39, 33.76], [-6.49, 1.78, 33.76], [-1.48, 0.34, 33.23], [-5.23, 2.5, 33.23], [-2.73, 2.5, 33.23], [-3.98, 0.34, 33.23], [-5.23, 2.5, 31.67], [-1.48, 0.34, 31.67], [-3.98, 0.34, 31.67], [-2.73, 2.5, 31.67], [-2.73, 1.06, 31.14], [-3.98, -1.11, 31.14], [-3.98, 3.23, 31.14], [-5.23, 1.06, 31.14], [-4.0, -1.11, 29.56], [-2.71, 1.07, 29.58], [-5.24, 1.05, 29.56], [-3.97, 3.24, 29.57], [-4.0, 1.79, 29.04], [-5.24, -0.39, 29.07], [-2.73, -0.4, 29.04], [-6.48, 1.79, 29.03], [-2.72, 3.96, 27.52], [-3.74, 1.67, 27.54], [-6.75, 1.64, 27.51], [-2.71, -0.11, 27.54], [-1.47, 0.32, 26.97], [-3.99, 0.34, 26.98], [-2.75, 2.52, 26.97], [-6.49, -1.11, 45.38], [-7.55, -1.72, 44.3], [-6.49, 0.12, 44.31], [-8.99, 0.34, 44.06], [-5.42, -1.72, 44.31], [-7.75, 1.05, 43.92], [-8.99, -1.1, 43.92], [-6.49, -1.11, 43.39], [-7.73, -3.28, 43.92], [-8.99, -1.11, 42.15], [-7.74, 1.06, 42.15], [-7.74, -3.28, 42.15], [-6.49, -1.11, 41.99], [-6.49, -2.57, 41.59], [-5.22, -0.37, 41.59], [-7.76, -0.37, 41.59], [-6.49, 1.78, 41.67], [-5.23, -0.39, 40.03], [-6.49, -2.55, 40.03], [-6.49, 1.78, 40.03], [-7.74, -0.39, 40.03], [-7.74, -1.83, 39.51], [-6.49, 0.34, 39.51], [-8.99, 0.34, 39.51], [-5.23, -1.83, 39.51], [-6.49, 0.34, 37.94], [-7.74, -1.83, 37.94], [-5.23, -1.83, 37.94], [-8.99, 0.34, 37.94], [-8.99, -1.11, 37.42], [-7.74, 1.06, 37.42], [-7.74, -3.28, 37.42], [-6.49, -1.11, 37.42], [-7.74, 1.06, 35.85], [-8.99, -1.11, 35.85], [-6.49, -1.11, 35.85], [-7.74, -3.28, 35.85], [-5.23, -0.39, 35.32], [-6.49, -2.55, 35.32], [-6.49, 1.78, 35.32], [-7.74, -0.39, 35.32], [-6.49, -2.55, 33.76], [-2.73, 3.95, 33.76], [-7.74, -0.39, 33.76], [-1.48, 1.78, 33.76], [-6.49, 0.34, 33.23], [-7.74, -1.83, 33.23], [-5.23, -1.83, 33.23], [-8.99, 0.34, 33.23], [-7.74, -1.83, 31.67], [-6.49, 0.34, 31.67], [-8.99, 0.34, 31.67], [-5.23, -1.83, 31.67], [-7.74, 1.06, 31.14], [-8.99, -1.11, 31.14], [-6.49, -1.11, 31.14], [-7.74, -3.28, 31.14], [-8.98, -1.1, 29.57], [-7.76, 1.05, 29.57], [-7.73, -3.27, 29.57], [-6.49, -1.11, 29.57], [-6.49, -2.55, 29.05], [-2.73, 3.95, 29.09], [-7.74, -0.39, 29.05], [-1.48, 1.79, 29.05], [-5.25, -0.39, 27.49], [-6.46, -2.59, 27.4], [-1.48, 1.79, 27.42], [-7.76, -0.35, 27.4], [-6.46, 0.34, 26.94], [-9.02, 0.32, 26.98], [-5.22, -1.81, 26.95]], "largest_force_eV_per_A": 0.065}, "notes_on_the_results": {"warnings": ["CaCO₃'s bare levels, and so the dipole, are those of its partly filled plane, and may be far from a real surface's. So may the line-up, where the crystals hardly bond.", "The slab of BN carries a field, by which its levels are put 1.06 eV higher at the interface than in its middle. The values are less sure for that.", "Alone, the slab of BN has states deep in its gap, as a face that isn't fully reconstructed does. Its bare levels, the dipole and the work may therefore be far from a real surface's, and so may the line-up where the crystals hardly bond.", "The joined cell has next to no gap in r²SCAN, so the offsets depend on how the states there are filled.", "The joined cell has rearranged, moving an atom of O in CaCO₃ by 1.9 Å, and another search could end elsewhere.", "The crystals have begun to react or mix, and the values include that. These atoms have lost at least half of their shortest bonds to their own crystal, and are bonded to the other: 1 O of CaCO₃ (from C to B).", "In the joined cell, through much of the slab of CaCO₃, some distances between neighbours have changed by about 0.4 Å beyond any strain, so it may no longer have the structure that is named.", "The comparison with measurements ranked the pairs of endings by their works of separation less the learned potential's costs of cutting their faces, and wasn't repeated with this ranking."]}, "run_times": ["structure search with the learned potential PET-MAD and D3 (214 atoms): 1,420 s on 16 vCPUs (AMD EPYC).", "r²SCAN+rVV10 potentials and edges of a bulk crystal in our DFT code, 2 runs (2 to 10 atoms): 5 to 12 s each on 16 vCPUs (AMD EPYC, Intel Xeon).", "HSE06 band edges of a bulk crystal in our DFT code, 2 runs (2 to 10 atoms): 6 s each on 16 vCPUs (AMD EPYC).", "r²SCAN+rVV10 relaxation of a slab in our DFT code (214 atoms): 3,666 s on 16 vCPUs (Intel Xeon).", "r²SCAN+rVV10 relaxation of a slab in our DFT code, 9 runs (70 to 214 atoms): 62 to 1,331 s each on 16 vCPUs (AMD EPYC, Intel Xeon).", "r²SCAN+rVV10 single point of a slab in our DFT code, 7 runs (70 to 214 atoms): 27 to 405 s each on 16 vCPUs (AMD EPYC, Intel Xeon).", "r²SCAN+rVV10 single points of two or three slabs that differ in their far faces, for the ranking, in our DFT code, 2 runs (70 to 90 atoms): 104 to 397 s each on 16 vCPUs (Intel Xeon).", "HSE06 band edges of CaCO₃, at listed points and over the zone, in our DFT code (10 atoms): 15 s on 16 vCPUs (AMD EPYC).", "HSE06 band edges of BN, at listed points and over the zone, in our DFT code (2 atoms): 7 s on 16 vCPUs (AMD EPYC)."]}